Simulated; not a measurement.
{"series": "Ordered monolayers: R = octyl; bare Re(0001); 4.36 molecules per nm²", "what_changes": "the head", "about": "These values are gathered from the members' own records, and the series may have further members that aren't given here. A pair of members is compared in the methods that have both. The methods disagree on it if two put it in opposite orders, each by more than any stated margin, and it's otherwise too close to tell if one is within that margin. Signs are counted likewise. A percentage is null where the mean size is within the margin. Agreement between methods doesn't show that they're right.", "quantities": [{"quantity": "the energy of the equation, per molecule, in eV", "methods_and_checks": ["Plane-wave PAW DFT in VASP 6.6.1, at 0 K with no vibrations. rev-vdW-DF2 relaxed the structures, and r²SCAN+rVV10, optB88-vdW and BEEF-vdW are single points on those. These calculations missed our marks against measured monolayers, as their changes of work function are off by 69 to 87%, mostly too negative, and their energies are unchecked. A second, harder search of 55 random layers found a packing over 0.1 eV lower for 3 of them, by up to 0.3 eV (16%). It moved their changes of work function, which depend strongly on the packing, by about 0.14 eV (12%) on average, and by up to 1.6 eV."], "members": [{"member": "R–COOH → RCOO* + ½ H₂", "rev-vdW-DF2": -2.07, "r²SCAN+rVV10": -2.21, "optB88-vdW": -2.4, "BEEF-vdW": -1.67}, {"member": "R–NH₂ → RNH₂*", "rev-vdW-DF2": -1.54, "r²SCAN+rVV10": -1.64, "optB88-vdW": -1.78, "BEEF-vdW": -1.04}, {"member": "R–PO(OH)₂ → RPO₃H* + ½ H₂", "rev-vdW-DF2": -2.88, "r²SCAN+rVV10": -3.15, "optB88-vdW": -3.2, "BEEF-vdW": -2.18}, {"member": "R–SH → RS* + ½ H₂", "rev-vdW-DF2": -2.69, "r²SCAN+rVV10": -2.85, "optB88-vdW": -2.83, "BEEF-vdW": -2.14}], "agreement": {"margin": 0.1, "all methods": {"on_each_member's_sign": {"agree": 4, "disagree": 0}, "on_each_pair's_order": {"agree": 5, "disagree": 0, "too_close_to_tell": 1}}, "r²SCAN+rVV10 against rev-vdW-DF2": {"on_each_member's_sign": {"agree": 4, "disagree": 0}, "on_each_pair's_order": {"agree": 6, "disagree": 0}, "mean_difference": -0.168, "mean_absolute_difference_as_percent_of_the_mean_size": 7.3, "mean_absolute_difference_in_changes_between_members_as_percent_of_their_mean_size": 11.4}, "optB88-vdW against rev-vdW-DF2": {"on_each_member's_sign": {"agree": 4, "disagree": 0}, "on_each_pair's_order": {"agree": 6, "disagree": 0}, "mean_difference": -0.258, "mean_absolute_difference_as_percent_of_the_mean_size": 11.2, "mean_absolute_difference_in_changes_between_members_as_percent_of_their_mean_size": 14.0}, "BEEF-vdW against rev-vdW-DF2": {"on_each_member's_sign": {"agree": 4, "disagree": 0}, "on_each_pair's_order": {"agree": 5, "disagree": 0, "too_close_to_tell": 1}, "mean_difference": 0.537, "mean_absolute_difference_as_percent_of_the_mean_size": 23.4, "mean_absolute_difference_in_changes_between_members_as_percent_of_their_mean_size": 20.5}}}, {"quantity": "the change of work function, in eV", "methods_and_checks": ["Plane-wave PAW DFT in VASP 6.6.1, at 0 K with no vibrations. rev-vdW-DF2 relaxed the structures, and r²SCAN+rVV10, optB88-vdW and BEEF-vdW are single points on those. These calculations missed our marks against measured monolayers, as their changes of work function are off by 69 to 87%, mostly too negative, and their energies are unchecked. A second, harder search of 55 random layers found a packing over 0.1 eV lower for 3 of them, by up to 0.3 eV (16%). It moved their changes of work function, which depend strongly on the packing, by about 0.14 eV (12%) on average, and by up to 1.6 eV."], "members": [{"member": "R–COOH → RCOO* + ½ H₂", "rev-vdW-DF2": -1.82, "r²SCAN+rVV10": -1.91, "optB88-vdW": -1.75, "BEEF-vdW": -1.68}, {"member": "R–NH₂ → RNH₂*", "rev-vdW-DF2": -2.86, "r²SCAN+rVV10": -2.99, "optB88-vdW": -2.85, "BEEF-vdW": -2.83}, {"member": "R–PO(OH)₂ → RPO₃H* + ½ H₂", "rev-vdW-DF2": -2.59, "r²SCAN+rVV10": -2.62, "optB88-vdW": -2.53, "BEEF-vdW": -2.42}, {"member": "R–SH → RS* + ½ H₂", "rev-vdW-DF2": -1.67, "r²SCAN+rVV10": -1.71, "optB88-vdW": -1.61, "BEEF-vdW": -1.53}], "agreement": {"margin": 0.3, "all methods": {"on_each_member's_sign": {"agree": 4, "disagree": 0}, "on_each_pair's_order": {"agree": 4, "disagree": 0, "too_close_to_tell": 2}}, "r²SCAN+rVV10 against rev-vdW-DF2": {"on_each_member's_sign": {"agree": 4, "disagree": 0}, "on_each_pair's_order": {"agree": 4, "disagree": 0, "too_close_to_tell": 2}, "mean_difference": -0.0725, "mean_absolute_difference_as_percent_of_the_mean_size": 3.2, "mean_absolute_difference_in_changes_between_members_as_percent_of_their_mean_size": 8.1}, "optB88-vdW against rev-vdW-DF2": {"on_each_member's_sign": {"agree": 4, "disagree": 0}, "on_each_pair's_order": {"agree": 4, "disagree": 0, "too_close_to_tell": 2}, "mean_difference": 0.05, "mean_absolute_difference_as_percent_of_the_mean_size": 2.2, "mean_absolute_difference_in_changes_between_members_as_percent_of_their_mean_size": 4.1}, "BEEF-vdW against rev-vdW-DF2": {"on_each_member's_sign": {"agree": 4, "disagree": 0}, "on_each_pair's_order": {"agree": 4, "disagree": 0, "too_close_to_tell": 2}, "mean_difference": 0.12, "mean_absolute_difference_as_percent_of_the_mean_size": 5.4, "mean_absolute_difference_in_changes_between_members_as_percent_of_their_mean_size": 9.7}}}]}